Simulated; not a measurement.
{"formula": "Mn2Pd8As", "space_group": "P4/mmm", "property": "magnetic ground state among collinear orders", "method": {"name": "r²SCAN", "program": "dft", "known_error": "On metals of V to Ni other than oxides and halides in our tests, it told rightly whether a magnet has a net moment or is an antiferromagnet in 82 of 96, made strong magnets' net moments 14% too large on average, and gave moments to 13 of 22 that have no magnetic order. Its competing phases and elements may have used any of our builds. Put on one zero, their energies agreed within 0.13 meV per atom in nine of ten, but about one magnetic run in fifty ended in another state."}, "notes": ["The moments are spins alone, and a site's is that within a sphere whose radius is about 0.4 of its atom's shortest bond.", "A label such as Pd1 counts that element's sites, in the structure's order.", "Plain r²SCAN's moments in the antiferromagnetic metals that we tested were about right where the measured ones are large, but 1 to 2 μB too high where those are about 2 μB or less. Plain r²SCAN also gives moments, small or large, to many metals that have no magnetic order."], "caution": "Some of these results are doubtful; see the notes after them.", "values": {"magnetic_order": "antiferromagnetic", "kind_of_order_is_decided_in_this_method": false, "net_moment_μB_per_formula_unit": 0.0, "site_moments_μB": {"Mn": [4.21, -4.21], "Pd1": [0.12, -0.12], "Pd2": [0.11, -0.11], "Pd3": [0.05, -0.05]}, "list_of_orders": [{"order": "the ground state's order (spins opposed in none of the Mn–Mn pairs at 3.82 Å, none at 3.95 Å and all at 6.97 Å)", "energy_meV_per_magnetic_atom": -3.0}, {"order": "parallel spins", "energy_meV_per_magnetic_atom": 0}, {"order": "spins opposed in all of the Mn–Mn pairs at 3.82 Å, none at 3.95 Å and none at 6.97 Å", "energy_meV_per_magnetic_atom": 9.7}, {"order": "spins opposed in none of the Mn–Mn pairs at 3.82 Å, 1/4 at 3.95 Å and none at 6.97 Å", "energy_meV_per_magnetic_atom": 11.8}]}, "structure": {"cell": {"a": 3.957, "c": 10.755}, "sites": [["Mn", "2g", 0, 0, 0.3232], ["Pd", "2e", 0, 0.5, 0.5], ["Pd", "2h", 0.5, 0.5, 0.3211], ["Pd", "4i", 0, 0.5, 0.1396], ["As", "1c", 0.5, 0.5, 0]], "relaxed_in": "r²SCAN", "starting_structure": "a guess, made by putting other elements into another crystal's structure, and relaxing or resizing it with learned potentials"}, "ground_state": {"method": "r²SCAN", "program": "dft", "energy_above_hull_meV_per_atom": 3}, "notes_on_the_results": {"notes": ["By their coarse meshes of k-points, the list's energies can be several meV off.", "The magnetic order is undecided, since the lowest states are too close to rank with confidence. One of them has a net moment of 9.1 μB per formula unit, and the values are for another. Spins are parallel out to 6.77 Å, and opposed in all of the Mn–Mn pairs at 6.95 Å and in none at 7.91 Å. The spins form (001) layers 3.8 to 7.0 Å apart, two up and two down.", "This is the lowest state found from 13 collinear starts. The list's distances and energies, per Mn, are from rougher runs with fewer k-points, on the structure relaxed from parallel spins. With the two compared states relaxed and with the full k-points, this state lies 2.1 meV per Mn below parallel spins. The list leaves out further states, from +30 up."]}}